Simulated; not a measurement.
{"series": "On chlorinated monoclinic HfO₂(-111), with 9.2 Cl per nm², one Hf atom takes one CNCH₃ after another", "what_changes": "their number", "about": "These values are gathered from the members' own records, and the series may have further members that aren't given here. A pair of members is compared in the methods that have both. The methods disagree on it if two put it in opposite orders, each by more than any stated margin, and it's otherwise too close to tell if one is within that margin. Signs are counted likewise. A percentage is null where the mean size is within the margin. Agreement between methods doesn't show that they're right.", "quantities": [{"quantity": "the energy to take up the last ligand, in eV", "methods_and_checks": ["A model of a step in thermal atomic layer etching. Materials and reagents are varied systematically, so this pair needn't be a known or workable etch. Each value is the energy of its equation's right side less the left, so a large positive one is a very unfavourable step. What isn't in square brackets is a gas. Each gas is the one written molecule, though some would condense or form dimers, as those of Al and Ga do strongly. Plane-wave PAW DFT, with no zero-point terms. Learned potentials proposed the structures, r²SCAN+rVV10 converged them, and any other method is a single point on those. RPBE has no dispersion term, so can put a state that dispersion binds, as it does a large adsorbed molecule, far too high. This sort of step hasn't been checked against measurements on surfaces. With two or more ligands on the atom, one search alone can miss a far lower form. "], "members": [{"member": "1", "note": "[surface] + CNCH₃ → [Hf with 1 CNCH₃]. It starts from a rebuilt surface, 0.76 eV below the prepared one in r²SCAN+rVV10, in which the Hf atom has already come out onto the surface, 3.2 Å from its site, and has 5 Cl and 1 O as neighbours. Some O and Cl have also changed sites. Its own record lists a doubt.", "r²SCAN+rVV10": -0.7, "HSE06-D3(BJ)": -0.67, "rev-vdW-DF2": -0.65, "RPBE": -0.15, "ωB97M-V": -0.66}, {"member": "2", "note": "[Hf with 1 CNCH₃] + CNCH₃ → [Hf with 2 CNCH₃]. It starts from a rebuilt surface, 0.76 eV below the prepared one in r²SCAN+rVV10, in which the Hf atom has already come out onto the surface, 3.2 Å from its site, and has 5 Cl and 1 O as neighbours. Some O and Cl have also changed sites. With 2 CNCH₃, 1 of the surface's own O has changed site. That state's energy includes this, on which the methods can differ much. With 2 CNCH₃, the Hf atom has moved 3.4 Å from its place in the rebuilt surface. Its own record lists a doubt.", "r²SCAN+rVV10": -0.85, "HSE06-D3(BJ)": -0.91, "rev-vdW-DF2": -0.75, "RPBE": 0.3, "ωB97M-V": -0.75}], "agreement": {"margin": 0.03, "all methods but RPBE": {"on_each_member's_sign": {"agree": 2, "disagree": 0}, "on_each_pair's_order": {"agree": 1, "disagree": 0}}, "all methods": {"on_each_member's_sign": {"agree": 1, "disagree": 1}, "on_each_pair's_order": {"agree": 0, "disagree": 1}}, "HSE06-D3(BJ) against r²SCAN+rVV10": {"on_each_member's_sign": {"agree": 2, "disagree": 0}, "on_each_pair's_order": {"agree": 1, "disagree": 0}, "mean_difference": -0.015, "mean_absolute_difference_as_percent_of_the_mean_size": 5.8, "mean_absolute_difference_in_changes_between_members_as_percent_of_their_mean_size": 60.0}, "rev-vdW-DF2 against r²SCAN+rVV10": {"on_each_member's_sign": {"agree": 2, "disagree": 0}, "on_each_pair's_order": {"agree": 1, "disagree": 0}, "mean_difference": 0.075, "mean_absolute_difference_as_percent_of_the_mean_size": 9.7, "mean_absolute_difference_in_changes_between_members_as_percent_of_their_mean_size": 33.3}, "ωB97M-V against r²SCAN+rVV10": {"on_each_member's_sign": {"agree": 2, "disagree": 0}, "on_each_pair's_order": {"agree": 1, "disagree": 0}, "mean_difference": 0.07, "mean_absolute_difference_as_percent_of_the_mean_size": 9.0, "mean_absolute_difference_in_changes_between_members_as_percent_of_their_mean_size": 40.0}, "RPBE against r²SCAN+rVV10": {"on_each_member's_sign": {"agree": 1, "disagree": 1}, "on_each_pair's_order": {"agree": 0, "disagree": 1}, "mean_difference": 0.85, "mean_absolute_difference_as_percent_of_the_mean_size": 109.7, "mean_absolute_difference_in_changes_between_members_as_percent_of_their_mean_size": 400.0}}}, {"quantity": "the energy for the atom to leave with its ligands, in eV", "methods_and_checks": ["A model of a step in thermal atomic layer etching. Materials and reagents are varied systematically, so this pair needn't be a known or workable etch. Each value is the energy of its equation's right side less the left, so a large positive one is a very unfavourable step. What isn't in square brackets is a gas. Each gas is the one written molecule, though some would condense or form dimers, as those of Al and Ga do strongly. Plane-wave PAW DFT, with no zero-point terms. Learned potentials proposed the structures, r²SCAN+rVV10 converged them, and any other method is a single point on those. RPBE has no dispersion term, so can put a state that dispersion binds, as it does a large adsorbed molecule, far too high. This sort of step hasn't been checked against measurements on surfaces. With two or more ligands on the atom, one search alone can miss a far lower form. "], "members": [{"member": "1", "note": "[Hf with 1 CNCH₃] → [vacancy] + HfCl₄(CNCH₃). It starts from a rebuilt surface, 0.76 eV below the prepared one in r²SCAN+rVV10, in which the Hf atom has already come out onto the surface, 3.2 Å from its site, and has 5 Cl and 1 O as neighbours. Some O and Cl have also changed sites. Around the vacancy, 1 of the surface's own O has changed site. That state's energy includes this, on which the methods can differ much. Its own record lists a doubt.", "r²SCAN+rVV10": 2.12, "HSE06-D3(BJ)": 2.36, "rev-vdW-DF2": 1.72, "ωB97M-V": 2.38}, {"member": "2", "note": "[Hf with 2 CNCH₃] → [vacancy] + HfCl₄(CNCH₃)₂. It starts from a rebuilt surface, 0.76 eV below the prepared one in r²SCAN+rVV10, in which the Hf atom has already come out onto the surface, 3.2 Å from its site, and has 5 Cl and 1 O as neighbours. Some O and Cl have also changed sites. With 2 CNCH₃, 1 of the surface's own O has changed site. That state's energy includes this, on which the methods can differ much. With 2 CNCH₃, the Hf atom has moved 3.4 Å from its place in the rebuilt surface. Around the vacancy, 1 of the surface's own O has changed site. That state's energy includes this, on which the methods can differ much. Its own record lists a doubt.", "r²SCAN+rVV10": 2.19, "HSE06-D3(BJ)": 2.53, "rev-vdW-DF2": 1.76, "RPBE": -1.04, "ωB97M-V": 2.41}]}, {"quantity": "the energy of the whole removal from this site, in eV", "methods_and_checks": ["A model of a step in thermal atomic layer etching. Materials and reagents are varied systematically, so this pair needn't be a known or workable etch. Each value is the energy of its equation's right side less the left, so a large positive one is a very unfavourable step. What isn't in square brackets is a gas. Each gas is the one written molecule, though some would condense or form dimers, as those of Al and Ga do strongly. Plane-wave PAW DFT, with no zero-point terms. Learned potentials proposed the structures, r²SCAN+rVV10 converged them, and any other method is a single point on those. RPBE has no dispersion term, so can put a state that dispersion binds, as it does a large adsorbed molecule, far too high. This sort of step hasn't been checked against measurements on surfaces. With two or more ligands on the atom, one search alone can miss a far lower form. "], "members": [{"member": "1", "note": "[surface] + CNCH₃ → [vacancy] + HfCl₄(CNCH₃). It starts from a rebuilt surface, 0.76 eV below the prepared one in r²SCAN+rVV10, in which the Hf atom has already come out onto the surface, 3.2 Å from its site, and has 5 Cl and 1 O as neighbours. Some O and Cl have also changed sites. Around the vacancy, 1 of the surface's own O has changed site. That state's energy includes this, on which the methods can differ much. Its own record lists a doubt.", "r²SCAN+rVV10": 1.42, "HSE06-D3(BJ)": 1.69, "rev-vdW-DF2": 1.07, "ωB97M-V": 1.72}, {"member": "2", "note": "[surface] + 2 CNCH₃ → [vacancy] + HfCl₄(CNCH₃)₂. It starts from a rebuilt surface, 0.76 eV below the prepared one in r²SCAN+rVV10, in which the Hf atom has already come out onto the surface, 3.2 Å from its site, and has 5 Cl and 1 O as neighbours. Some O and Cl have also changed sites. Around the vacancy, 1 of the surface's own O has changed site. That state's energy includes this, on which the methods can differ much. Its own record lists a doubt.", "r²SCAN+rVV10": 0.64, "HSE06-D3(BJ)": 0.94, "rev-vdW-DF2": 0.36, "ωB97M-V": 1.0}]}]}